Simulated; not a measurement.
{"formula": "LaPt3Sn", "space_group": "P4mm", "property": "orbital make-up of the electronic states", "method": {"name": "r²SCAN, with Löwdin's projections of the states", "program": "our DFT code", "known_error": "In our tests on 61 crystals, our DFT code and VASP agreed within 0.05 eV on a centre and 1 point on a share nine times in ten, but another choice of orbitals often changes a share by 10 to 60% of itself, and typically moves a centre by 0.1 eV, or by 0.3 for an early metal's d and 0.7 for a metal's p."}, "notes": ["Our DFT code projects the states on free atoms' orbitals, made orthogonal by Löwdin's method, and our own script averages over energy, so counts and shares are approximate.", "A shell's centre is the mean energy of the middle 80% of its filled states, over all its element's atoms, and its marks are the means around their 10% and 90% points. Its count includes its share of the bonds, so a formally empty shell has one too.", "Energies are from the Fermi level, and states are counted down to −12 eV, or −17 for La 5d, Sn 5s and Sn 5p. A shell may have gaps between its marks, so its centre is a mean and needn't be a level. Weight in a distant band can pull a mark far out, and the centre too.", "Densities of states are of both spins, and are converged to about 5%, except beside narrow peaks and in dips. Those at the Fermi level are averaged over about 0.1 eV, so beside a steep edge they take in its tail.", "The rest of the states lies in shells that aren't named, such as most elements' outer s, or in no orbital, as between the atoms. Most metals' empty p shells aren't projected on, so their neighbours' counts and shares take in part of that weight.", "The d shell of La is wide enough to take in part of the neighbours' states, so its weight in the filled states and at the Fermi level can be too high.", "The f shell of La is empty in the free atom, so its count is mixed in from other states, and its weight in the filled states and at the Fermi level depends much on the projection.", "These states are calculated without spin–orbit coupling, which would split Pt 5d and Sn 5p."], "values": {"filled_shells": {"La 5d": {"electrons_per_atom": 2.1, "centre_eV": -3.25, "lower_mark_eV": -6.0, "upper_mark_eV": -0.5}, "La 4f": {"electrons_per_atom": 0.2, "centre_eV": -2.58, "lower_mark_eV": -4.8, "upper_mark_eV": -0.5}, "Pt 5d": {"electrons_per_atom": 9.0, "centre_eV": -3.4, "lower_mark_eV": -5.2, "upper_mark_eV": -1.8}, "Sn 5s": {"electrons_per_atom": 1.4, "centre_eV": -8.22, "lower_mark_eV": -9.6, "upper_mark_eV": -3.1}, "Sn 5p": {"electrons_per_atom": 2.7, "centre_eV": -3.66, "lower_mark_eV": -6.2, "upper_mark_eV": -0.8}}, "states_at_the_fermi_level_per_eV_per_atom": 0.38, "mean_states_per_eV_per_atom_in_ranges_from_the_fermi_level": {"−1.5 to 0 eV": 0.42, "−0.3 to 0 eV": 0.39, "0 to 0.3 eV": 0.44, "0 to 1.5 eV": 0.43}, "shares_at_the_fermi_level_percent": {"Pt 5d": 27, "La 5d": 22, "Sn 5p": 21, "La 4f": 4, "Sn 5s": 3, "the rest": 24}, "states_at_the_fermi_level_per_eV_per_atom_of_its_element": {"La 5d": 0.41, "La 4f": 0.068, "Pt 5d": 0.17, "Sn 5s": 0.055, "Sn 5p": 0.4}}, "structure": {"cell": {"a": 4.178, "c": 6.14}, "sites": [["La", "1a", 0, 0, 0], ["Pt", "1b", 0.5, 0.5, 0.0673], ["Pt", "2c", 0.5, 0, 0.3794], ["Sn", "1b", 0.5, 0.5, 0.6465]], "relaxed_in": "r²SCAN", "starting_structure": "a guess, made by putting other elements into another crystal's structure, and relaxing or resizing it with learned potentials"}, "ground_state": {"method": "r²SCAN", "program": "our DFT code", "energy_above_hull_meV_per_atom": 45, "magnetic_order": "none"}, "notes_on_the_results": {"notes": ["Within 1.5 eV of the Fermi level the density of states, per eV and atom and averaged over about 0.1 eV, is highest (0.90) at the lower end of that range. Within 1.5 eV of the Fermi level it is lowest (0.28) at −0.75 eV."]}, "run_times": {"this_property": ["Our DFT code, r²SCAN single point with density of states (5 atoms, 486 k-points, 2,816-point k-mesh for the density of states): 1.8 min on 4 vCPUs (Intel Xeon)."]}}